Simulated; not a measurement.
{"material": "P-4m2 HgCdTe₂(100) [zincblende (110)] on P4₂/mmc PtS(110)", "family": "junctions of semiconductors and insulators", "design": {"substrate": "PtS", "film": "HgCdTe2", "fit": 1}, "method": "One abrupt interface between two stoichiometric slabs in vacuum, at 0 K, with the film strained to the substrate. Indices are on the axes of each space group's standard setting. Each crystal was relaxed beforehand in r²SCAN+rVV10 in VASP. The learned potential PET-MAD ranked its faces and endings, and with D3 chose the arrangement, and but for magnetic metals and some other magnets set the film's thinning and inner displacements and each slab's far face, which DFT holds as they are. r²SCAN+rVV10 in our DFT code (PAW, 480 eV, dipole correction) relaxed up to 6 Å on each side of the interface, and the same atoms of each slab alone, for up to three pairs of endings. The values are those of the pair with the highest work of separation less the cost of its two cuts, which is the potential's less what the bare slabs gain in DFT. Band edges are those of the unstrained bulk crystals in HSE06, plus any spin–orbit shift from r²SCAN in VASP, lined up by the atoms' potentials in each slab's middle, and followed to the interface along any field there.", "check_against_measurements": {"summary": "The valence offsets were compared with published measurements on 103 pairs, whatever face was measured, and the conduction offsets on 40, many of them derived from measured gaps. They were 0.91 and 0.93 eV off (root mean square). Half of the valence offsets were within 0.38 eV, but 19 missed by over 1 eV, and the worst by 3.9 eV. Sorted afterwards, those with a face that is said to be made neutral by a partly filled plane, or with a warning of a field, did no better than predicting no change, and those with a gap of over 6 eV were about 1.2 eV off. The work and the dipole are unchecked. About a fifth of the library was added after this comparison: most of its magnets, ordered alloys and semimetals, every crystal of over 24 atoms, and those with Pr, Nd or a noble gas.", "properties": {"valence offset": {"bar": "missed, with a mean error in a change of 0.92 eV, against a bar of 0.35 and 1.76 for predicting no change", "least_change_taken_as_resolved": "0.95 eV"}, "conduction offset": {"bar": "missed, with a mean error in a change of 0.70 eV, against a bar of 0.35 and 1.42 for predicting no change", "least_change_taken_as_resolved": "0.95 eV"}}}, "warnings": ["Spin–orbit coupling may close or invert HgCdTe₂'s gap, which these edges don't allow for, so they may be out by a few tenths of an eV.", "Under this face, HgCdTe₂'s ordered cell has planes with unlike shares of Hg and Cd, where a random alloy's are alike. So its bare levels and the values belong to this ordering and ending, and needn't be the alloy's.", "HgCdTe₂ is a small ordered cell, which stands for a crystal whose mixed atoms are usually disordered. Its gap and band edges may differ from a random one's by a few tenths of an eV.", "Nothing tests how far the two crystals would react in time, or whether this interface could be grown. Other faces, endings or oxygen contents can give very different values."], "caution": "Some of these results are doubtful; see the notes after them.", "substrate": {"formula": "PtS", "space_group": "P4_2/mmc", "lattice_lengths_A": [3.476, 3.476, 6.121], "face": "(110)", "cells_in_the_ending": 1, "outer_planes_before_relaxing": "Pt, S₂ at 1.2 Å, Pt₂ at 2.5 Å (the cut goes through a plane of Pt₂, and leaves it partly filled, with Pt)", "on_the_relaxed_bare_face": "each element's outermost atom lies at a depth of 0.0 Å for Pt and 0.0 Å for S", "hse06_gap_eV": 1.57, "r2scan_rvv10_gap_without_spin_orbit_coupling_eV": 0.8, "spin_orbit_coupling_included": true, "bare_ionisation_energy_eV": 6.25, "bare_electron_affinity_eV": 4.68}, "film": {"formula": "HgCdTe2", "space_group": "P-4m2", "lattice_lengths_A": [4.609, 4.609, 6.555], "face": "(100)", "cells_in_the_ending": 1, "outer_planes_before_relaxing": "CdTe, HgTe at 2.3 Å", "on_the_relaxed_bare_face": "each element's outermost atom lies at a depth of 0.0 Å for Te, 0.8 Å for Cd and 2.5 Å for Hg", "note": "The lattice lengths are the unstrained crystal's, and the bare levels the strained film's.", "hse06_gap_eV": 0.43, "r2scan_rvv10_gap_without_spin_orbit_coupling_eV": 0.29, "spin_orbit_coupling_included": true, "bare_ionisation_energy_eV": 5.11, "bare_electron_affinity_eV": 4.68}, "fit": "4 cells of HgCdTe₂(100) on 4 of PtS(110), with [011] along [1-1-1], in 120.4 Å² and 224 atoms; the film is strained by +3.2% and −3.5% in the plane and +0.8% along its normal", "values": {"valence_offset_eV": 0.36, "conduction_offset_eV": -0.77, "work_of_separation_J_per_m2": 0.8, "shortest_distance_across_A": 2.52, "interface_dipole_eV": -0.78, "alignment": "straddling (type I), with the lower conduction edge in HgCdTe₂ and the higher valence edge in HgCdTe₂"}, "standard_errors": {}, "definitions": {"valence_offset_eV": "The film's valence edge less the substrate's.", "conduction_offset_eV": "The film's conduction edge less the substrate's.", "work_of_separation_J_per_m2": "The energy to part the interface into two relaxed slabs, with the film still strained.", "shortest_distance_across_A": "The shortest distance between an atom of the substrate and one of the film.", "interface_dipole_eV": "How far joining raises the film's levels against the substrate's, from where a common vacuum level puts them."}, "search": ["the learned potential PET-MAD, with D3's dispersion, relaxed 32 placings of 2 pairs of endings, and has a work of separation of 0.80 J/m² for this one", "PtS ends, before relaxing and in one cell of its face, in Pt, S₂ at 1.2 Å, Pt₂ at 2.5 Å (the cut goes through a plane of Pt₂, and leaves it partly filled, with Pt)", "HgCdTe₂ ends, before relaxing and in one cell of its face, in CdTe, HgTe at 2.3 Å", "HgCdTe₂'s indices are on its ordered cell's axes, and its (100) is the (110) face of its parent zincblende"], "other_endings": ["in the same DFT with HgCdTe₂ ending in HgTe, CdTe at 2.3 Å, which ranks 0.10 J/m² behind: valence offset +0.45 eV, conduction offset −0.68 eV, dipole −0.60 eV and work of separation 0.70 J/m², with a bare ionisation energy of 5.20 eV for HgCdTe₂ and Te–Pt nearest across (its joined cell's furthest atom, of Hg, moved 3.13 Å; less sure, for a rearranged joined cell, a rearranged bare slab and the start of a reaction or of mixing)"], "bonding": "shortest distance across 2.52 Å (Cd–S, the film's atom first); contacts within 1.17 times their covalent radii and 0.7 Å of both atoms' shortest: Cd–S 3.3 per nm² at 2.52–2.77 Å, Te–Pt 4.2 per nm² at 2.58–2.75 Å, Cd–Pt 5.8 per nm² at 2.78–3.04 Å", "structure": {"cell_A": [[4.916, 6.121, 0.0], [-9.833, 12.243, 0.0], [0.0, 0.0, 57.6]], "symbols": "Pt S S Pt Pt S S Pt Pt S S Pt Pt S S Pt Pt S S Pt Pt S S Pt Pt S S Pt Pt S S Pt Pt S S Pt Pt S S Pt Pt S S Pt Pt S S Pt Pt S S Pt Pt S S Pt Pt S S Pt Pt S S Pt Pt S S Pt Pt S S Pt Pt S S Pt Pt S S Pt Pt S S Pt Pt S S Pt Pt S S Pt Pt S S Pt Pt S S Pt Pt S S Pt Pt S S Pt Pt S S Pt Pt S S Pt Pt S S Pt Pt S S Pt Pt S S Pt Pt S S Pt Pt S S Pt Pt S S Pt Pt S S Pt Hg Te Cd Te Hg Te Cd Te Hg Te Cd Te Hg Te Cd Te Hg Te Cd Te Hg Te Cd Te Hg Te Cd Te Hg Te Cd Te Hg Te Cd Te Hg Te Cd Te Hg Te Cd Te Hg Te Cd Te Hg Te Cd Te Hg Te Cd Te Hg Te Cd Te Hg Te Cd Te Hg Te Cd Te Hg Te Cd Te Hg Te Cd Te Hg Te Cd Te", "substrate_atoms": 144, "positions_from_the_learned_potential_A": [[-1.62, 5.68, 7.14], [-5.12, 7.41, 7.21], [-4.73, 10.5, 7.22], [-3.78, 6.05, 8.58], [-1.17, 9.07, 8.47], [-2.5, 7.63, 9.75], [-2.41, 10.66, 9.77], [-1.21, 6.11, 10.95], [-3.67, 9.17, 11.0], [-4.92, 7.65, 12.2], [-4.92, 10.71, 12.2], [-3.69, 6.12, 13.43], [-1.23, 9.18, 13.43], [-2.46, 7.65, 14.66], [-2.46, 10.71, 14.66], [-1.23, 6.12, 15.89], [-3.69, 9.18, 15.89], [-4.92, 7.65, 17.12], [-4.92, 10.71, 17.12], [-3.69, 6.12, 18.34], [-1.23, 9.18, 18.34], [-2.46, 7.65, 19.57], [-2.46, 10.71, 19.57], [-1.23, 6.12, 20.8], [-3.69, 9.18, 20.8], [-4.92, 7.65, 22.03], [-4.92, 10.71, 22.03], [-3.67, 6.14, 23.28], [-1.22, 9.2, 23.26], [-2.46, 7.72, 24.49], [-2.42, 10.76, 24.49], [-1.13, 6.28, 25.75], [-3.73, 9.23, 25.68], [-4.67, 7.57, 26.89], [-5.15, 10.49, 27.04], [-1.15, 9.59, 28.17], [-1.62, 11.8, 7.14], [-5.12, 13.53, 7.21], [-4.73, 16.62, 7.22], [-3.78, 12.17, 8.58], [-6.08, 9.07, 8.47], [-2.5, 13.76, 9.75], [-7.32, 10.66, 9.77], [-1.21, 12.24, 10.95], [-3.67, 15.29, 11.0], [-4.92, 13.77, 12.2], [-4.92, 16.83, 12.2], [-3.69, 12.24, 13.43], [-6.15, 9.18, 13.43], [-2.46, 13.77, 14.66], [-7.37, 10.71, 14.66], [-1.23, 12.24, 15.89], [-3.69, 15.3, 15.89], [-4.92, 13.77, 17.12], [-4.92, 16.83, 17.12], [-3.69, 12.24, 18.34], [-6.15, 9.18, 18.34], [-2.46, 13.77, 19.57], [-7.37, 10.71, 19.57], [-1.23, 12.24, 20.8], [-3.69, 15.3, 20.8], [-4.92, 13.77, 22.03], [-4.92, 16.83, 22.03], [-3.66, 12.25, 23.25], [-6.17, 9.18, 23.28], [-2.46, 13.77, 24.52], [-7.49, 10.64, 24.52], [-1.04, 12.27, 25.63], [-3.88, 15.23, 25.7], [-5.1, 13.74, 26.97], [-5.3, 16.62, 26.93], [-6.24, 8.69, 28.09], [-6.53, 11.8, 7.14], [-0.2, 1.29, 7.21], [0.18, 4.38, 7.22], [-8.7, 12.17, 8.58], [-6.08, 15.19, 8.47], [-7.42, 13.76, 9.75], [2.51, 4.54, 9.77], [-6.13, 12.24, 10.95], [1.25, 3.05, 11.0], [0.0, 1.53, 12.2], [0.0, 4.59, 12.2], [-8.6, 12.24, 13.43], [-6.15, 15.3, 13.43], [-7.37, 13.77, 14.66], [2.46, 4.59, 14.66], [-6.15, 12.24, 15.89], [1.23, 3.06, 15.89], [0.0, 1.53, 17.12], [0.0, 4.59, 17.12], [-8.6, 12.24, 18.34], [-6.15, 15.3, 18.34], [-7.37, 13.77, 19.57], [2.46, 4.59, 19.57], [-6.15, 12.24, 20.8], [1.23, 3.06, 20.8], [0.0, 1.53, 22.03], [0.0, 4.59, 22.03], [-8.61, 12.21, 23.25], [-6.16, 15.27, 23.24], [-7.39, 13.71, 24.46], [2.37, 4.52, 24.38], [-6.27, 12.14, 25.83], [1.08, 3.03, 25.55], [-0.15, 1.42, 26.74], [0.18, 4.76, 26.82], [-6.86, 15.02, 27.82], [3.3, 5.68, 7.14], [-0.2, 7.41, 7.21], [0.18, 10.5, 7.22], [1.14, 6.05, 8.58], [-1.17, 2.95, 8.47], [2.42, 7.63, 9.75], [-2.41, 4.54, 9.77], [3.71, 6.11, 10.95], [1.25, 9.17, 11.0], [0.0, 7.65, 12.2], [0.0, 10.71, 12.2], [1.23, 6.12, 13.43], [-1.23, 3.06, 13.43], [2.46, 7.65, 14.66], [-2.46, 4.59, 14.66], [3.69, 6.12, 15.89], [1.23, 9.18, 15.89], [0.0, 7.65, 17.12], [0.0, 10.71, 17.12], [1.23, 6.12, 18.34], [-1.23, 3.06, 18.34], [2.46, 7.65, 19.57], [-2.46, 4.59, 19.57], [3.69, 6.12, 20.8], [1.23, 9.18, 20.8], [0.0, 7.65, 22.03], [0.0, 10.71, 22.03], [1.22, 6.13, 23.22], [-1.17, 3.07, 23.29], [2.46, 7.65, 24.45], [-2.34, 4.66, 24.5], [3.6, 5.99, 25.6], [1.38, 9.22, 25.79], [0.03, 7.85, 27.11], [0.23, 10.84, 26.9], [-1.29, 3.31, 27.73], [0.82, 8.26, 49.69], [-3.51, 4.77, 50.46], [-2.17, 5.11, 47.99], [-1.26, 7.8, 47.91], [0.36, 8.17, 45.6], [-3.66, 4.75, 45.6], [-2.11, 5.15, 43.28], [-1.22, 7.84, 43.28], [0.36, 8.17, 40.96], [-3.66, 4.75, 40.95], [-2.11, 5.15, 38.63], [-1.22, 7.84, 38.64], [0.36, 8.17, 36.31], [-3.66, 4.75, 36.31], [-2.11, 5.15, 33.99], [-1.22, 7.84, 33.99], [0.54, 8.18, 31.76], [-3.44, 4.7, 31.48], [-2.6, 5.66, 28.29], [-1.85, 7.78, 29.93], [2.05, 3.67, 49.69], [2.64, 6.3, 50.46], [3.98, 6.64, 47.99], [-0.04, 3.21, 47.91], [1.59, 3.58, 45.6], [2.49, 6.28, 45.6], [4.04, 6.68, 43.28], [0.01, 3.25, 43.28], [1.59, 3.58, 40.96], [2.49, 6.28, 40.95], [4.04, 6.68, 38.63], [0.01, 3.25, 38.64], [1.59, 3.58, 36.31], [2.49, 6.28, 36.31], [4.04, 6.68, 33.99], [0.01, 3.25, 33.99], [1.49, 4.22, 31.86], [2.81, 6.55, 31.41], [-8.12, 12.5, 28.02], [0.81, 2.87, 29.42], [-6.55, 11.32, 49.69], [-5.97, 13.95, 50.46], [-4.63, 14.29, 47.99], [-8.64, 10.86, 47.91], [-7.01, 11.23, 45.6], [-6.11, 13.93, 45.6], [-4.56, 14.33, 43.28], [-8.6, 10.9, 43.28], [-7.01, 11.23, 40.96], [-6.11, 13.93, 40.95], [-4.56, 14.33, 38.63], [-8.6, 10.9, 38.64], [-7.01, 11.23, 36.31], [-6.11, 13.93, 36.31], [-4.56, 14.33, 33.99], [-8.6, 10.9, 33.99], [-6.76, 11.21, 31.91], [-6.31, 13.95, 31.81], [-4.72, 14.05, 29.57], [-7.91, 10.19, 29.5], [-5.32, 6.73, 49.69], [-4.74, 9.36, 50.46], [-3.4, 9.7, 47.99], [-2.49, 12.39, 47.91], [-0.87, 12.76, 45.6], [-4.88, 9.34, 45.6], [-3.33, 9.74, 43.28], [-2.45, 12.43, 43.28], [-0.87, 12.76, 40.96], [-4.88, 9.34, 40.95], [-3.33, 9.74, 38.63], [-2.45, 12.43, 38.64], [-0.87, 12.76, 36.31], [-4.88, 9.34, 36.31], [-3.33, 9.74, 33.99], [-2.45, 12.43, 33.99], [-0.77, 12.45, 31.73], [-4.85, 9.22, 31.75], [-3.8, 9.88, 29.23], [-2.14, 12.4, 29.25]], "relaxed_positions_A": [[-1.62, 5.68, 7.14], [-5.12, 7.41, 7.21], [-4.73, 10.5, 7.22], [-3.78, 6.05, 8.58], [-1.17, 9.07, 8.47], [-2.5, 7.63, 9.75], [-2.41, 10.66, 9.77], [-1.21, 6.11, 10.95], [-3.67, 9.17, 11.0], [-4.92, 7.65, 12.2], [-4.92, 10.71, 12.2], [-3.69, 6.12, 13.43], [-1.23, 9.18, 13.43], [-2.46, 7.65, 14.66], [-2.46, 10.71, 14.66], [-1.23, 6.12, 15.89], [-3.69, 9.18, 15.89], [-4.92, 7.65, 17.12], [-4.92, 10.71, 17.12], [-3.69, 6.12, 18.34], [-1.23, 9.18, 18.34], [-2.46, 7.65, 19.57], [-2.46, 10.71, 19.57], [-1.23, 6.12, 20.8], [-3.69, 9.18, 20.8], [-4.92, 7.65, 22.03], [-4.92, 10.71, 22.03], [-3.67, 6.14, 23.27], [-1.25, 9.2, 23.25], [-2.48, 7.72, 24.49], [-2.43, 10.75, 24.51], [-1.14, 6.27, 25.72], [-3.76, 9.22, 25.69], [-4.71, 7.58, 26.93], [-5.08, 10.54, 27.08], [-1.03, 9.37, 28.23], [-1.62, 11.8, 7.14], [-5.12, 13.53, 7.21], [-4.73, 16.62, 7.22], [-3.78, 12.17, 8.58], [-6.08, 9.07, 8.47], [-2.5, 13.76, 9.75], [-7.32, 10.66, 9.77], [-1.21, 12.24, 10.95], [-3.67, 15.29, 11.0], [-4.92, 13.77, 12.2], [-4.92, 16.83, 12.2], [-3.69, 12.24, 13.43], [-6.15, 9.18, 13.43], [-2.46, 13.77, 14.66], [-7.37, 10.71, 14.66], [-1.23, 12.24, 15.89], [-3.69, 15.3, 15.89], [-4.92, 13.77, 17.12], [-4.92, 16.83, 17.12], [-3.69, 12.24, 18.34], [-6.15, 9.18, 18.34], [-2.46, 13.77, 19.57], [-7.37, 10.71, 19.57], [-1.23, 12.24, 20.8], [-3.69, 15.3, 20.8], [-4.92, 13.77, 22.03], [-4.92, 16.83, 22.03], [-3.65, 12.25, 23.26], [-6.16, 9.17, 23.29], [-2.45, 13.76, 24.54], [-7.46, 10.65, 24.53], [-1.05, 12.25, 25.68], [-3.88, 15.23, 25.7], [-5.08, 13.76, 26.99], [-5.26, 16.62, 26.94], [-6.22, 8.79, 28.14], [-6.53, 11.8, 7.14], [-0.2, 1.29, 7.21], [0.18, 4.38, 7.22], [-8.7, 12.17, 8.58], [-6.08, 15.19, 8.47], [-7.42, 13.76, 9.75], [2.51, 4.54, 9.77], [-6.13, 12.24, 10.95], [1.25, 3.05, 11.0], [0.0, 1.53, 12.2], [0.0, 4.59, 12.2], [-8.6, 12.24, 13.43], [-6.15, 15.3, 13.43], [-7.37, 13.77, 14.66], [2.46, 4.59, 14.66], [-6.15, 12.24, 15.89], [1.23, 3.06, 15.89], [0.0, 1.53, 17.12], [0.0, 4.59, 17.12], [-8.6, 12.24, 18.34], [-6.15, 15.3, 18.34], [-7.37, 13.77, 19.57], [2.46, 4.59, 19.57], [-6.15, 12.24, 20.8], [1.23, 3.06, 20.8], [0.0, 1.53, 22.03], [0.0, 4.59, 22.03], [-8.6, 12.21, 23.25], [-6.16, 15.27, 23.23], [-7.38, 13.71, 24.47], [2.37, 4.51, 24.39], [-6.22, 12.16, 25.81], [1.06, 3.03, 25.55], [-0.11, 1.37, 26.78], [0.21, 4.77, 26.77], [-6.81, 15.1, 27.87], [3.3, 5.68, 7.14], [-0.2, 7.41, 7.21], [0.18, 10.5, 7.22], [1.14, 6.05, 8.58], [-1.17, 2.95, 8.47], [2.42, 7.63, 9.75], [-2.41, 4.54, 9.77], [3.71, 6.11, 10.95], [1.25, 9.17, 11.0], [0.0, 7.65, 12.2], [0.0, 10.71, 12.2], [1.23, 6.12, 13.43], [-1.23, 3.06, 13.43], [2.46, 7.65, 14.66], [-2.46, 4.59, 14.66], [3.69, 6.12, 15.89], [1.23, 9.18, 15.89], [0.0, 7.65, 17.12], [0.0, 10.71, 17.12], [1.23, 6.12, 18.34], [-1.23, 3.06, 18.34], [2.46, 7.65, 19.57], [-2.46, 4.59, 19.57], [3.69, 6.12, 20.8], [1.23, 9.18, 20.8], [0.0, 7.65, 22.03], [0.0, 10.71, 22.03], [1.22, 6.12, 23.22], [-1.19, 3.07, 23.27], [2.48, 7.64, 24.46], [-2.36, 4.65, 24.5], [3.59, 5.96, 25.65], [1.34, 9.21, 25.78], [0.12, 7.75, 27.09], [0.18, 10.79, 26.95], [-1.14, 3.29, 27.78], [0.82, 8.26, 49.77], [-3.51, 4.77, 50.54], [-2.17, 5.1, 48.07], [-1.27, 7.8, 47.99], [0.36, 8.17, 45.68], [-3.66, 4.75, 45.68], [-2.11, 5.14, 43.36], [-1.22, 7.83, 43.36], [0.36, 8.17, 41.04], [-3.66, 4.75, 41.03], [-2.11, 5.14, 38.71], [-1.22, 7.83, 38.72], [0.36, 8.17, 36.4], [-3.66, 4.75, 36.39], [-2.11, 5.14, 34.07], [-1.22, 7.83, 34.07], [0.54, 8.17, 31.86], [-3.49, 4.69, 31.55], [-2.63, 5.58, 28.28], [-1.82, 7.65, 29.98], [2.05, 3.66, 49.77], [2.64, 6.3, 50.54], [3.98, 6.63, 48.07], [-0.04, 3.21, 47.99], [1.59, 3.57, 45.68], [2.49, 6.28, 45.68], [4.04, 6.67, 43.36], [0.0, 3.24, 43.36], [1.59, 3.57, 41.04], [2.49, 6.28, 41.03], [4.04, 6.67, 38.71], [0.0, 3.24, 38.72], [1.59, 3.57, 36.4], [2.49, 6.28, 36.39], [4.04, 6.67, 34.07], [0.0, 3.24, 34.07], [1.75, 4.2, 32.21], [2.82, 6.54, 31.46], [-8.0, 12.55, 27.99], [0.94, 3.11, 29.39], [-6.55, 11.32, 49.77], [-5.97, 13.95, 50.54], [-4.63, 14.29, 48.07], [-8.64, 10.86, 47.99], [-7.01, 11.23, 45.68], [-6.11, 13.93, 45.68], [-4.56, 14.33, 43.36], [-8.6, 10.89, 43.36], [-7.01, 11.23, 41.04], [-6.11, 13.93, 41.03], [-4.56, 14.33, 38.71], [-8.6, 10.89, 38.72], [-7.01, 11.23, 36.4], [-6.11, 13.93, 36.39], [-4.56, 14.33, 34.07], [-8.6, 10.89, 34.07], [-6.74, 11.18, 32.03], [-6.36, 13.99, 31.93], [-4.78, 14.29, 29.69], [-7.85, 10.32, 29.54], [-5.32, 6.72, 49.77], [-4.74, 9.36, 50.54], [-3.4, 9.7, 48.07], [-2.49, 12.39, 47.99], [-0.87, 12.76, 45.68], [-4.89, 9.34, 45.68], [-3.34, 9.73, 43.36], [-2.45, 12.42, 43.36], [-0.87, 12.76, 41.04], [-4.89, 9.34, 41.03], [-3.34, 9.73, 38.71], [-2.45, 12.42, 38.72], [-0.87, 12.76, 36.4], [-4.89, 9.34, 36.39], [-3.34, 9.73, 34.07], [-2.45, 12.42, 34.07], [-0.77, 12.52, 31.76], [-4.76, 9.29, 31.77], [-3.64, 9.91, 29.24], [-2.32, 12.68, 29.4]], "largest_force_eV_per_A": 0.071}, "notes_on_the_results": {"warnings": ["PtS's bare levels, and so the dipole, are those of its partly filled plane, and may be far from a real surface's. So may the line-up, where the crystals hardly bond.", "The joined cell has rearranged, moving an atom of Cd in HgCdTe₂ by 3.1 Å, and another search could end elsewhere.", "Alone, the slab of PtS has rearranged, moving an atom of Pt by 1.2 Å. Its bare levels are that slab's, and the work is measured against it."]}, "run_times": ["structure search with the learned potential PET-MAD and D3 (224 atoms): 455 s on 16 vCPUs (Intel Xeon).", "r²SCAN+rVV10 potentials and edges of a bulk crystal in our DFT code, 2 runs (4 atoms): 4 to 8 s each on 16 vCPUs (AMD EPYC, Intel Xeon).", "HSE06 band edges of a bulk crystal in our DFT code, 2 runs (4 atoms): 8 s each on 16 vCPUs (AMD EPYC, Intel Xeon).", "r²SCAN+rVV10 relaxation of a slab in our DFT code, 5 runs (80 to 224 atoms): 81 to 1,797 s each on 16 vCPUs (AMD EPYC).", "r²SCAN+rVV10 single point of a slab in our DFT code, 2 runs (224 atoms): 416 to 442 s each on 60 vCPUs (AMD EPYC).", "r²SCAN+rVV10 single point of a slab in our DFT code, 3 runs (80 to 144 atoms): 118 to 164 s each on 16 vCPUs (AMD EPYC)."]}